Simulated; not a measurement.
{"formula": "Cm4Zr3TiO14", "space_group": "R-3m", "property": "effective masses", "method": {"name": "r²SCAN without spin–orbit coupling or phonons, as the bare bands' conductivity masses, averaged over each edge's carriers at 300 K", "program": "The DFT code and BoltzTraP2 26.3.1"}, "notes": ["A carrier's mass is the harmonic mean over directions.", "The distance to the next band is the least at one k-point, among the states within 0.1 eV of the edge.", "The masses are averaged over magnetic domains.", "A density-of-states mass is that of one band with both spins which would hold as many carriers.", "The moments are held in their order, which a real crystal may have lost at 300 K. Another order, even of nearly the same energy, can halve or double a heavy mass.", "In reality an actinide's 5f bands are much changed by spin–orbit coupling and by correlation, which are left out, so the figures for any edge that is made of them are only a rough guide.", "Coordinates of k are in the reciprocal axes of the conventional cell.", "The remaining notes are on the crystal's structure and ground state.", "Nearly all the compounds of Cm from which the hull is built are copies of like elements' compounds, so a missing competing phase is likelier than usual.", "The gap in r²SCAN is typically 20 to 30% too narrow, by our tests.", "With spin–orbit coupling a gap in r²SCAN is usually too narrow, so it needn't be nearer the real one than the gap without.", "r²SCAN can choose the wrong magnetic order, or give one to a crystal that really has none."], "caution": "Some of these results are doubtful; see the notes after them.", "structure": {"cell": {"a": 7.48, "c": 18.34}, "sites": [["Cm", "3a", 0, 0, 0], ["Cm", "9d", 0.5, 0, 0.5], ["Zr", "9e", 0.5, 0, 0], ["Ti", "3b", 0, 0, 0.5], ["O", "6c", 0, 0, 0.1258], ["O", "18h", 0.1313, 0.8687, 0.4447], ["O", "18h", 0.1406, 0.8594, 0.698]], "relaxed_in": "r²SCAN", "starting_structure": "a guess, made by putting other elements into another crystal's structure, with its cell estimated from like compounds, by learned potentials and a fit to DFT's volumes"}, "values": {"electron_mass_mₑ": 1.6, "electron_masses_by_direction_mₑ": {"in the ab plane": 1.5, "along c": 1.7}, "electron_density_of_states_mass_mₑ": 1.1, "effective_density_of_conduction_states_at_300_K_per_cm3": 3e+19, "conduction_bottom_at": "Γ", "distance_to_the_next_conduction_band_of_its_spin_eV": 0.24, "distance_to_the_conduction_bottom_of_the_other_spin_eV": 0.01, "hole_mass_mₑ": 3.8, "hole_masses_by_direction_mₑ": {"in the ab plane": 2.9, "along c": 10}, "hole_density_of_states_mass_mₑ": 2.3, "effective_density_of_valence_states_at_300_K_per_cm3": 8.7e+19, "valence_top_at": "zone-boundary point k = (0, 0.5, 1)", "distance_to_the_next_valence_band_of_its_spin_eV": 0.11, "distance_to_the_valence_top_of_the_other_spin_eV": 0.1}, "ground_state": {"method": "r²SCAN", "program": "dft", "energy_above_hull_meV_per_atom": 11, "magnetic_order": "ferrimagnetic"}, "notes_on_the_results": {"notes": ["The remaining notes are on the crystal's structure and ground state.", "Its opposed Cm moments are equal, as in an antiferromagnet, and it counts as ferrimagnetic only because no symmetry relates their sites."], "on_the_method": {"known_error": "We have no test on magnets or on bands as narrow as its holes', whose masses depend strongly on the functional, and whose real carriers often hop as small polarons."}}, "run_times": {"this_property": ["r²SCAN single point with band energies, 5 runs (22 atoms, 128 k-points, spin-polarised): from 37 s (bands at 68 k-points) to 3.0 min (bands at 63 k-points) on 16 vCPUs, summing to 6.7 min.", "BoltzTraP2, band interpolation and Boltzmann transport (22 atoms, 12 bands, 384 irreducible k-points): 7 s on 4 vCPUs (Intel Xeon).", "Together these used 1.8 vCPU-hours."]}}